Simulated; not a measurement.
{"series": "Adsorption of the fluoromethanes on β-Si₃N₄(0001) with 6.0 OH and 6.0 NH per nm²", "what_changes": "the number of F", "about": "These values are gathered from the members' own records, and the series may have further members that aren't given here. A pair of members is compared in the methods that have both. The methods disagree on it if two put it in opposite orders, each by more than any stated margin, and it's otherwise too close to tell if one is within that margin. Signs are counted likewise. A percentage is null where the mean size is within the margin. Agreement between methods doesn't show that they're right.", "quantities": [{"quantity": "adsorption energy, in eV", "methods_and_checks": ["Plane-wave PAW DFT, with one adsorbate in a periodic slab's cell. A learned potential proposed the poses, r²SCAN+rVV10 relaxed the best, and the other functionals took its lowest structure, which they relaxed again on metals and left as it was elsewhere, so another form may be lower in them. Each value is for the lowest structure found in which the adsorbate stays whole, counted from the clean slab and the free adsorbate, and is negative for binding. A member that reacted in every start, or in effect in its lowest structure, is missing. Reactions weren't searched for and no barrier was calculated, so a member with no remark on a lower product may be only metastable too. Members can also differ in their cell, as each one's coverage shows, and unlike surfaces in their slab's thickness and in how fully they're ended."], "members": [{"member": "CH4", "note": "0.7 per nm²; no bond to the surface; counted from a metastable form of the clean slab; its class is unchecked against measurements", "r²SCAN+rVV10": -0.17, "rev-vdW-DF2": -0.12, "RPBE-D3": -0.16, "HSE06-D3": -0.15, "ωB97M-V": -0.18}, {"member": "CHF3", "note": "0.7 per nm²; no bond to the surface; counted from a metastable form of the clean slab; its class is unchecked against measurements", "r²SCAN+rVV10": -0.36, "rev-vdW-DF2": -0.25, "RPBE-D3": -0.21, "HSE06-D3": -0.24, "ωB97M-V": -0.34}, {"member": "CF4", "note": "0.7 per nm²; no bond to the surface; counted from a metastable form of the clean slab; its class is unchecked against measurements", "r²SCAN+rVV10": -0.29, "rev-vdW-DF2": -0.19, "RPBE-D3": -0.14, "HSE06-D3": -0.18, "ωB97M-V": -0.27}], "agreement": {"margin": 0.05, "all methods": {"on_each_member's_sign": {"agree": 3, "disagree": 0}, "on_each_pair's_order": {"agree": 1, "disagree": 0, "too_close_to_tell": 2}}, "rev-vdW-DF2 against r²SCAN+rVV10": {"on_each_member's_sign": {"agree": 3, "disagree": 0}, "on_each_pair's_order": {"agree": 3, "disagree": 0}, "mean_difference": 0.0867, "mean_absolute_difference_as_percent_of_the_mean_size": 31.7, "mean_absolute_difference_in_changes_between_members_as_percent_of_their_mean_size": 31.6}, "RPBE-D3 against r²SCAN+rVV10": {"on_each_member's_sign": {"agree": 3, "disagree": 0}, "on_each_pair's_order": {"agree": 1, "disagree": 0, "too_close_to_tell": 2}, "mean_difference": 0.103, "mean_absolute_difference_as_percent_of_the_mean_size": 37.8, "mean_absolute_difference_in_changes_between_members_as_percent_of_their_mean_size": 73.7}, "HSE06-D3 against r²SCAN+rVV10": {"on_each_member's_sign": {"agree": 3, "disagree": 0}, "on_each_pair's_order": {"agree": 2, "disagree": 0, "too_close_to_tell": 1}, "mean_difference": 0.0833, "mean_absolute_difference_as_percent_of_the_mean_size": 30.5, "mean_absolute_difference_in_changes_between_members_as_percent_of_their_mean_size": 52.6}, "ωB97M-V against r²SCAN+rVV10": {"on_each_member's_sign": {"agree": 3, "disagree": 0}, "on_each_pair's_order": {"agree": 3, "disagree": 0}, "mean_difference": 0.01, "mean_absolute_difference_as_percent_of_the_mean_size": 6.1, "mean_absolute_difference_in_changes_between_members_as_percent_of_their_mean_size": 15.8}}}]}